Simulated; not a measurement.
{"property": "local vibrational modes of a defect", "host": "β-Ga₂O₃", "formula": "Ga2O3", "defect": "In on a site of Ga paired with Si on a site of Ga", "symbol": "In_Ga–Si_Ga", "charge": "+1", "space_group_of_the_host": "C2/m", "series": ["Local modes of Si on a site of Ga paired with another defect, in β-Ga₂O₃", "Local modes of In_Ga–Si_Ga in β-Ga₂O₃, by charge", "Local modes of In_Ga–Si_Ga(+1) across hosts"], "method": "Every value is calculated by DFT, and not measured, in the plane-wave PAW program VASP 6.6.1, and is in the meta-GGA r²SCAN unless it's under another method's name. The cell has 80 sites, on the lattice of r²SCAN in our DFT code, with one mean-value k-point, a cutoff of 500 eV and the PAW files Ga_d_GW, In_d, O_GW_new and Si. Its charge has a uniform background, and its forces no correction for that. Each run began with a rough one in PBEsol, from neutral atoms, whose mismatch in charge can set off a BRMIX warning there. The form and spin that it starts from were the lowest at this charge in HSE06, in a search of many sites, shapes and spins in our DFT code, on an earlier build, in which this charge is stable for some Fermi levels. That leaves out states whose carrier spreads into the host's bands. Such a search misses a lower form in about 4% of cases. r²SCAN relaxed that start, and moved the light atom (Si#1) by ±0.02 Å along three axes. The other force constants began as the perfect supercell's in r²SCAN, with guessed springs for new bonds. Those that a local mode needs were then calculated, by further moves along it, until at least 95% of it lay along calculated moves. That analysis is by our own code. To compare methods, the screened hybrid HSE06 and the GGAs PBEsol and RPBE were each set to relax the defect in that cell, and to move it there along the highest of those modes, up to three (only the highest of a degenerate set), allowing for a small change in their shape. All keep that one lattice. Each method's own would change its values. There is no dispersion term, spin–orbit coupling, temperature or zero-point expansion of the lattice.", "lab_check": "For modes of heavier atoms, r²SCAN passed a check against 45 measured lines in semiconductors, with none in an oxide. It found no mode for one. Its harmonic values of the rest were 2.0% off on average and 9% at worst, and its changes between defects in one host were 8% off, with the right sign in 269 of the 270 that were over 3%. HSE06 was about 2% off, and PBEsol and RPBE 3 to 4% too low. Over both H and heavier atoms, 45 isotope shifts were 4.6% off. Most of the measured lines were read in abstracts, reviews and tables, and no mode in a gap of the host's bands was among them.", "known_error": "In 95 defects in oxides, nitrides and other crystals with wide gaps, a cell of about twice this size changed local modes by 0.5% on average and 2.6% at most, but for one that relaxed otherwise. A 2×2×2 k-mesh changed those of about 120 defects by 0.2% on average and 3% at most. Harder PAW files at 950 eV changed 115 defects' modes by 0.5% on average and 7% at most. Moving every atom changed three defects' by at most 0.2%. A mode near a band's edge can count as local in one cell and not in another, and one can be missed if it's weakly localised, above all in a gap, or if it lies mostly on a displaced neighbour. Under 1,000 cm⁻¹ HSE06's values, which come from its forces, are now and then rough. ", "definitions": "A local mode here lies outside the perfect crystal's phonon bands (over 1% above their top, or in a gap and 2.5% clear of them), and has at least 30% of its kinetic energy on the light atoms and their neighbours. The defect's other atoms may have modes of their own, which are given apart, and only where they were calculated and lie over 2% above the bands. The point group is that of the atoms within about 3 Å of the defect, to 0.05 Å. Modes that it makes degenerate are given as one, at their mean, since the cell's shape and its k-points can split them, and can lower the point group too. Wavenumbers are harmonic unless they're called anharmonic, and are for each element's commonest isotope. Whether a mode shows in infrared absorption or Raman scattering isn't calculated. A light atom's force constants and own wavenumbers are with every other atom held, along its three principal axes, and aren't lines of a spectrum. Its quartiles are those of the wavenumbers among which its kinetic energy along that axis is shared once all atoms move. Inside the host's bands these are rough, since they rest mostly on the perfect crystal's force constants, and are no sharp lines. A small v is a vacancy.", "structure_in_r²SCAN": {"shape": "One In lies on a 6-fold site of Ga, with 6 O at 2.08 to 2.19 Å. One Si lies on a 4-fold site of Ga, with 4 O at 1.64 to 1.66 Å. Those two atoms are 3.38 Å apart.", "point_group": "C1", "atoms_Å": {"Si#1": "0.000 0.000 0.000", "O#2": "0.829 -1.394 0.238", "O#3": "-0.414 -0.002 -1.591", "O#4": "0.946 1.329 0.266", "O#5": "-1.186 0.010 1.155", "In#6": "2.943 -1.535 0.622"}, "largest_force_left_eV/Å": 0.005}, "electrons_in_r²SCAN": {"net_spin_μB": 0, "least_gap_within_one_spin_at_the_k_point_eV": 3.97, "energies_of_other_net_spins_above_it_unrelaxed_eV": {"2 μB": 3.95}}, "top_of_the_host's_phonon_bands_in_r²SCAN": "809 cm⁻¹, from the force constants of a perfect cell of 170 sites. Those lack the long-range field of the longest longitudinal optical waves, which may lie higher, or in a gap. Without that field a gap among the optical bands can also close, and a mode in it then isn't listed.", "local_modes": [{"r²SCAN_wavenumber_cm⁻¹": 909, "degeneracy": 1, "lies": "12% above the host's phonon bands", "motion": "It mainly stretches O#2–Si#1.", "shares_of_its_kinetic_energy": {"O#2": 0.52, "Si#1": 0.37, "O#4": 0.05}, "moves_for_a_longest_of_1": {"Si#1": "-0.14 0.61 -0.12", "O#2": "0.44 -0.89 0.13", "O#3": "0.02 -0.02 0.06", "O#4": "-0.14 -0.29 -0.04", "O#5": "-0.07 -0.02 0.06"}, "changes_of_bonds_with_those_moves": {"Si#1–O#2": 1.6, "Si#1–O#3": -0.21, "Si#1–O#4": -0.71}, "isotopes_in_r²SCAN": [{"change": "³⁰Si in place of ²⁸Si at Si#1", "wavenumber_cm⁻¹": 898, "shift_cm⁻¹": -10.9}, {"change": "¹⁸O in place of ¹⁶O at O#2", "wavenumber_cm⁻¹": 886, "shift_cm⁻¹": -22.3}], "by_method_cm⁻¹": {"r²SCAN": 909, "HSE06": 914, "PBEsol": 885, "RPBE": 896}, "methods'_range_as_%_of_their_mean": 3.2}, {"r²SCAN_wavenumber_cm⁻¹": 903, "degeneracy": 1, "lies": "12% above the host's phonon bands", "shares_of_its_kinetic_energy": {"O#3": 0.41, "Si#1": 0.37, "O#5": 0.11}, "moves_for_a_longest_of_1": {"Si#1": "-0.06 0.10 0.71", "O#2": "0.04 -0.11 0.01", "O#3": "-0.22 0.02 -0.97", "O#4": "-0.05 -0.09 -0.03", "O#5": "0.37 -0.02 -0.35"}, "changes_of_bonds_with_those_moves": {"Si#1–O#2": 0.13, "Si#1–O#3": 1.67, "Si#1–O#4": -0.27, "Si#1–O#5": -1.05}, "isotopes_in_r²SCAN": [{"change": "³⁰Si in place of ²⁸Si at Si#1", "wavenumber_cm⁻¹": 893, "shift_cm⁻¹": -10.9}, {"change": "¹⁸O in place of ¹⁶O at O#3", "wavenumber_cm⁻¹": 887, "shift_cm⁻¹": -16.9}], "by_method_cm⁻¹": {"r²SCAN": 903, "HSE06": 912, "PBEsol": 879, "RPBE": 892}, "methods'_range_as_%_of_their_mean": 3.7}, {"r²SCAN_wavenumber_cm⁻¹": 860, "degeneracy": 1, "lies": "6% above the host's phonon bands", "motion": "It mainly stretches O#4–Si#1.", "shares_of_its_kinetic_energy": {"O#4": 0.38, "Si#1": 0.32, "O#2": 0.08, "O#5": 0.07}, "moves_for_a_longest_of_1": {"Si#1": "-0.65 -0.24 -0.06", "O#2": "0.27 -0.38 0.07", "O#3": "0.07 0.02 0.15", "O#4": "0.53 0.83 0.15", "O#5": "0.35 0.01 -0.25"}, "changes_of_bonds_with_those_moves": {"Si#1–O#2": 0.6, "Si#1–O#3": -0.39, "Si#1–O#4": 1.58, "Si#1–O#5": -0.85}, "isotopes_in_r²SCAN": [{"change": "³⁰Si in place of ²⁸Si at Si#1", "wavenumber_cm⁻¹": 851, "shift_cm⁻¹": -8.8}, {"change": "¹⁸O in place of ¹⁶O at O#4", "wavenumber_cm⁻¹": 849, "shift_cm⁻¹": -11.0}], "by_method_cm⁻¹": {"r²SCAN": 860, "HSE06": 868, "PBEsol": 837, "RPBE": 849}, "methods'_range_as_%_of_their_mean": 3.6}, {"r²SCAN_wavenumber_cm⁻¹": 836, "degeneracy": 1, "lies": "3% above the host's phonon bands, but so near them that the longest longitudinal optical waves, which the cell lacks, may reach it", "motion": "It's mostly a motion of other atoms, with under a tenth of its kinetic energy on Si#1.", "shares_of_its_kinetic_energy": {"O#5": 0.4, "O#3": 0.21, "O#4": 0.2, "O#2": 0.07, "Si#1": 0.05}, "moves_for_a_longest_of_1": {"Si#1": "0.21 -0.16 -0.07", "O#2": "0.17 -0.38 0.04", "O#3": "-0.17 0.04 -0.71", "O#4": "0.30 0.63 0.08", "O#5": "-0.79 0.04 0.61"}, "changes_of_bonds_with_those_moves": {"Si#1–O#2": 0.18, "Si#1–O#3": 0.72, "Si#1–O#4": 0.71, "Si#1–O#5": 1.19}, "isotopes_in_r²SCAN": [{"change": "³⁰Si in place of ²⁸Si at Si#1", "wavenumber_cm⁻¹": 834, "shift_cm⁻¹": -1.7}]}], "light_atoms_in_r²SCAN": [{"atom": "Si#1", "neighbours_Å": {"O#2": 1.639, "O#3": 1.644, "O#4": 1.653, "O#5": 1.656}, "principal_axes": [{"axis": "0.08 -1.00 -0.02", "force_constant_eV/Å²": 44.7, "own_wavenumber_cm⁻¹": 659, "quartiles_cm⁻¹": [380, 550, 910]}, {"axis": "-0.15 -0.03 0.99", "force_constant_eV/Å²": 43.2, "own_wavenumber_cm⁻¹": 648, "quartiles_cm⁻¹": [350, 510, 900]}, {"axis": "0.99 0.08 0.15", "force_constant_eV/Å²": 37.0, "own_wavenumber_cm⁻¹": 600, "quartiles_cm⁻¹": [280, 460, 860]}]}], "bonds_by_method_Å": {"mean from Si#1 to O#2, O#3, O#4 and O#5": {"r²SCAN": 1.648, "HSE06": 1.645, "PBEsol": 1.657, "RPBE": 1.654}}, "host_crystal": {"primitive_cell_Å": ["0.0000 3.0398 0.0000", "-1.3888 0.0000 5.6410", "6.1283 -1.5199 0.0022"], "supercell_matrices": {"80 sites": [[-1, 1, -1], [2, 0, -1], [-3, -1, -1]]}}, "run_times": ["r²SCAN relaxation, force constants and local modes, in VASP, in the small cell (80 atoms): 3,457 s on 16 vCPUs (AMD EPYC).", "HSE06 relaxation and displacements, in VASP, in the small cell (80 atoms): 4,021 s on 32 vCPUs (AMD EPYC).", "PBEsol relaxation and displacements, in VASP, in the small cell (80 atoms): 800 s on 16 vCPUs (AMD EPYC).", "RPBE relaxation and displacements, in VASP, in the small cell (80 atoms): 484 s on 16 vCPUs (AMD EPYC).", "r²SCAN single point at another spin, in VASP, in the small cell (80 atoms): 201 s on 16 vCPUs (AMD EPYC)."]}